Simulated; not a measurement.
{"formula": "BaGe6N8", "space_group": "Imm2", "property": "band gap", "method": {"name": "HSE06, without phonons or spin–orbit coupling, but for the values that name the coupling", "program": "dft"}, "notes": ["HSE06's band edges were sought on its k-mesh, at points where the ground state's bands lie at or near their edges, and where its own levels pointed to a narrower gap. So a place that symmetry doesn't fix is usually taken from those bands, and is only rough.", "Coordinates of k are in the reciprocal axes of the conventional cell."], "values": {"band_gap_eV": 4.19, "gap_type": "indirect", "valence_top_at": "zone-boundary point k = (0.5, 0.5, 0)", "conduction_bottom_at": "near k = (0, 1, 0.22)", "least_direct_gap_eV": 4.56, "least_direct_gap_at": "near k = (0, 1, 0.3)", "band_gap_with_spin_orbit_eV": 4.19}, "structure": {"cell": {"a": 8.325, "b": 9.773, "c": 5.105}, "sites": [["Ba", "2a", 0, 0, 0], ["Ge", "4d", 0, 0.3748, 0.4695], ["Ge", "8e", 0.2038, 0.3406, 0.9787], ["N", "4c", 0.2018, 0, 0.5572], ["N", "4d", 0, 0.3113, 0.1279], ["N", "8e", 0.185, 0.3061, 0.622]], "relaxed_in": "r²SCAN", "starting_structure": "a guess, made by putting other elements into another crystal's structure, and relaxing or resizing it with learned potentials"}, "ground_state": {"method": "r²SCAN", "program": "dft", "energy_above_hull_meV_per_atom": 0, "band_gap_eV": 3.44, "magnetic_order": "none"}, "notes_on_the_results": {"notes": ["Spin–orbit coupling doesn't change the gap in r²SCAN on this structure, and so is taken not to change HSE06's."], "on_the_method": {"known_error": "In our tests on crystals other than halides to which it gave 4 to 6 eV, HSE06 missed 14 measured band gaps by 0.4 eV on average, nearly always too narrow, and 28 edges of absorption by as much, either way."}}, "run_times": {"this_property": ["HSE06 single point with band energies (15 atoms, 32 k-points, bands at 5 k-points): 43 s on 16 vCPUs (AMD EPYC).", "r²SCAN+SOC single point with band energies (15 atoms, 45 k-points, with a search for the band edges over many further k-points): 36 s on 16 vCPUs (AMD EPYC).", "Together these used 21 vCPU-minutes.", "Of these, the runs added for a study of the band edges with spin–orbit coupling (methods run: r²SCAN+SOC) used 9.6 vCPU-minutes.", "A calculation may also rest on runs that weren't added for it."]}}